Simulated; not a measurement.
{"material": "I4/m Ba₂CaWO₆(112) on I-42d CuInSe₂(110)", "family": "junctions of semiconductors and insulators", "design": {"substrate": "CuInSe2", "film": "Ba2CaWO6", "fit": 1}, "method": "One abrupt interface between two stoichiometric slabs in vacuum, at 0 K, with the film strained to the substrate. Indices are on the axes of each space group's standard setting. Each crystal was relaxed beforehand in r²SCAN+rVV10 in VASP. The learned potential PET-MAD ranked its faces and endings, and with D3 chose the arrangement, and but for magnetic metals and some other magnets set the film's thinning and inner displacements and each slab's far face, which DFT holds as they are. r²SCAN+rVV10 in our DFT code (PAW, 480 eV, dipole correction) relaxed up to 6 Å on each side of the interface, and the same atoms of each slab alone, for up to three pairs of endings. The values are those of the pair with the highest work of separation less the cost of its two cuts, which is the potential's less what the bare slabs gain in DFT. Band edges are those of the unstrained bulk crystals in HSE06, plus any spin–orbit shift from r²SCAN in VASP, lined up by the atoms' potentials in each slab's middle, and followed to the interface along any field there.", "check_against_measurements": {"summary": "The valence offsets were compared with published measurements on 103 pairs, whatever face was measured, and the conduction offsets on 40, many of them derived from measured gaps. They were 0.91 and 0.93 eV off (root mean square). Half of the valence offsets were within 0.38 eV, but 19 missed by over 1 eV, and the worst by 3.9 eV. Sorted afterwards, those with a face that is said to be made neutral by a partly filled plane, or with a warning of a field, did no better than predicting no change, and those with a gap of over 6 eV were about 1.2 eV off. The work and the dipole are unchecked. About a fifth of the library was added after this comparison: most of its magnets, ordered alloys and semimetals, every crystal of over 24 atoms, and those with Pr, Nd or a noble gas.", "properties": {"valence offset": {"bar": "missed, with a mean error in a change of 0.92 eV, against a bar of 0.35 and 1.76 for predicting no change", "least_change_taken_as_resolved": "0.95 eV"}, "conduction offset": {"bar": "missed, with a mean error in a change of 0.70 eV, against a bar of 0.35 and 1.42 for predicting no change", "least_change_taken_as_resolved": "0.95 eV"}}}, "known_limit": "Our DFT code often warns that a k-mesh, which is shifted off Γ, lacks the crystal's symmetry. For 107 bulk crystals with that warning, the HSE06 gaps were within 0.1 eV of VASP's. Its effect on the slabs is untested.", "warnings": ["Nothing tests how far the two crystals would react in time, or whether this interface could be grown. Other faces, endings or oxygen contents can give very different values."], "caution": "Some of these results are doubtful; see the notes after them.", "substrate": {"formula": "CuInSe2", "space_group": "I-42d", "lattice_lengths_A": [5.786, 5.786, 11.613], "face": "(110)", "cells_in_the_ending": 1, "outer_planes_before_relaxing": "CuInSe₂, CuInSe₂ at 2.2 Å", "on_the_relaxed_bare_face": "each element's outermost atom lies at a depth of 0.0 Å for Se, 0.8 Å for In and 0.9 Å for Cu", "hse06_gap_eV": 0.74, "r2scan_rvv10_gap_without_spin_orbit_coupling_eV": 0.03, "spin_orbit_coupling_included": true, "bare_ionisation_energy_eV": 5.54, "bare_electron_affinity_eV": 4.8}, "film": {"formula": "Ba2CaWO6", "space_group": "I4/m", "lattice_lengths_A": [5.925, 5.925, 8.382], "face": "(112)", "cells_in_the_ending": 1, "outer_planes_before_relaxing": "O₂, Ba₂CaWO₂ at 1.6 Å, O₄ at 3.1 Å (the cut goes through a plane of O₄, and leaves it partly filled, with O₂)", "on_the_relaxed_bare_face": "each element's outermost atom lies at a depth of 0.0 Å for O, 0.9 Å for Ca, 1.0 Å for Ba and 1.4 Å for W", "note": "The lattice lengths are the unstrained crystal's, and the bare levels the strained film's.", "hse06_gap_eV": 4.25, "r2scan_rvv10_gap_without_spin_orbit_coupling_eV": 3.27, "spin_orbit_coupling_included": true, "bare_ionisation_energy_eV": 7.2, "bare_electron_affinity_eV": 2.95}, "fit": "2 cells of Ba₂CaWO₆(112) on 2 of CuInSe₂(110), with [1-10] along [1-10], in 95.0 Å² and 228 atoms; the film is strained by −2.0% and −2.3% in the plane and +1.7% along its normal", "values": {"valence_offset_eV": -2.82, "conduction_offset_eV": 0.68, "work_of_separation_J_per_m2": 0.79, "shortest_distance_across_A": 1.93, "interface_dipole_eV": -1.17, "alignment": "straddling (type I), with the lower conduction edge in CuInSe₂ and the higher valence edge in CuInSe₂"}, "standard_errors": {}, "definitions": {"valence_offset_eV": "The film's valence edge less the substrate's.", "conduction_offset_eV": "The film's conduction edge less the substrate's.", "work_of_separation_J_per_m2": "The energy to part the interface into two relaxed slabs, with the film still strained.", "shortest_distance_across_A": "The shortest distance between an atom of the substrate and one of the film.", "interface_dipole_eV": "How far joining raises the film's levels against the substrate's, from where a common vacuum level puts them."}, "search": ["the learned potential PET-MAD, with D3's dispersion, relaxed 64 placings of 2 pairs of endings, and has a work of separation of 0.84 J/m² for this one", "CuInSe₂ ends, before relaxing and in one cell of its face, in CuInSe₂, CuInSe₂ at 2.2 Å", "Ba₂CaWO₆ ends, before relaxing and in one cell of its face, in O₂, Ba₂CaWO₂ at 1.6 Å, O₄ at 3.1 Å (the cut goes through a plane of O₄, and leaves it partly filled, with O₂)"], "other_endings": ["in the same DFT with Ba₂CaWO₆ ending in O₂, Ba₂CaWO₂ at 1.4 Å, O₄ at 2.8 Å (the cut goes through a plane of O₄, and leaves it partly filled, with O₂), which ranks 0.03 J/m² behind: valence offset −2.11 eV, conduction offset +1.39 eV, dipole −1.11 eV and work of separation 0.72 J/m², with a bare ionisation energy of 6.54 eV for Ba₂CaWO₆ and O–Cu nearest across (its joined cell's furthest atom, of In, moved 1.20 Å; less sure, for a rearranged joined cell)"], "bonding": "shortest distance across 1.93 Å (O–Cu, the film's atom first); contacts within 1.17 times their covalent radii and 0.7 Å of both atoms' shortest: O–Cu 1.1 per nm² at 1.93 Å, O–In 2.1 per nm² at 2.08–2.38 Å, Ca–Se 3.2 per nm² at 3.17–3.37 Å, Ba–Se 4.2 per nm² at 3.46–3.64 Å", "structure": {"cell_A": [[4.713, 6.689, 0.0], [-9.493, 6.689, 0.0], [0.0, 0.0, 56.0]], "symbols": "Se Cu In Se Se Cu In Se Se Cu In Se Se Cu In Se Se Cu In Se Se Cu In Se Se Cu In Se Se Cu In Se Se Cu In Se Se Cu In Se Se Cu In Se Se Cu In Se Se Cu In Se Se Cu In Se Se Cu In Se Se Cu In Se Se Cu In Se Se Cu In Se Se Cu In Se Se Cu In Se Se Cu In Se Se Cu In Se O O O Ba Ba Ca W O O O O O O Ba Ba Ca W O O O O O O Ba Ba Ca W O O O O O O Ba Ba Ca W O O O O O O Ba Ba Ca W O O O O O O Ba Ba Ca W O O O O O O Ba Ba Ca W O O O O O O Ba Ba Ca W O O O O O O Ba Ba Ca W O O O O O O Ba Ba Ca W O O O O O O Ba Ba Ca W O O O O O O Ba Ba Ca W O O O O O O Ba Ba Ca W O O O O O O Ba Ba Ca W O O O", "substrate_atoms": 88, "positions_from_the_learned_potential_A": [[-4.78, 10.77, 6.7], [-6.83, 9.76, 7.42], [-1.91, 6.52, 7.41], [-6.94, 7.62, 6.53], [1.19, 4.34, 8.75], [-6.18, 6.82, 8.64], [-3.58, 9.95, 8.85], [-3.76, 7.38, 8.98], [-7.21, 7.45, 10.75], [4.7, 6.68, 10.85], [2.36, 3.38, 10.87], [-4.69, 10.96, 11.0], [-3.51, 7.63, 12.79], [-1.2, 3.34, 12.92], [-5.94, 6.69, 12.92], [1.1, 4.08, 13.04], [-4.84, 10.77, 14.84], [2.36, 3.34, 14.96], [0.0, 0.0, 14.96], [-7.06, 7.63, 15.09], [1.24, 4.28, 16.89], [-5.94, 6.69, 17.01], [-3.59, 10.03, 17.01], [-3.65, 7.42, 17.13], [-7.2, 7.42, 18.93], [0.0, 0.0, 19.06], [2.36, 3.34, 19.06], [-4.7, 10.97, 19.18], [-3.51, 7.63, 20.98], [-1.2, 3.34, 21.1], [-5.94, 6.69, 21.1], [1.1, 4.08, 21.22], [-4.93, 10.79, 22.94], [2.25, 3.44, 23.28], [-0.0, 0.01, 23.16], [-7.08, 7.7, 23.23], [1.26, 4.21, 25.33], [-6.0, 6.82, 25.2], [-3.53, 10.09, 25.01], [-3.66, 7.48, 25.32], [-7.34, 7.08, 27.15], [-0.26, 0.21, 27.27], [-6.63, 9.49, 27.04], [-4.64, 11.09, 27.12], [-2.39, 4.08, 6.7], [0.28, 9.76, 7.42], [-9.01, 6.52, 7.41], [0.16, 7.62, 6.53], [-5.91, 4.34, 8.75], [0.92, 6.82, 8.64], [-1.19, 3.27, 8.85], [3.34, 7.38, 8.98], [-0.11, 7.45, 10.75], [-2.4, 6.68, 10.85], [-4.74, 3.38, 10.87], [-2.3, 4.27, 11.0], [-1.12, 0.94, 12.79], [-3.59, 10.03, 12.92], [1.16, 6.69, 12.92], [-1.29, 10.77, 13.04], [-2.45, 4.08, 14.84], [-0.03, 10.03, 14.96], [-2.39, 6.69, 14.96], [0.05, 7.63, 15.09], [-5.86, 4.28, 16.89], [1.16, 6.69, 17.01], [-1.2, 3.34, 17.01], [3.46, 7.42, 17.13], [-0.1, 7.42, 18.93], [-2.39, 6.69, 19.06], [-0.03, 10.03, 19.06], [-2.31, 4.28, 19.18], [-1.12, 0.94, 20.98], [-3.59, 10.03, 21.1], [1.16, 6.69, 21.1], [-1.29, 10.77, 21.22], [-2.42, 4.07, 23.02], [0.04, 9.94, 23.08], [-2.41, 6.67, 23.16], [0.04, 7.56, 23.3], [-5.87, 4.4, 24.82], [1.02, 6.65, 25.33], [-1.18, 3.29, 25.21], [3.34, 7.4, 25.24], [0.09, 7.65, 27.29], [-1.92, 6.58, 26.71], [-4.9, 3.49, 27.01], [-2.41, 4.29, 27.23], [-4.58, 13.15, 49.47], [0.78, 4.45, 49.38], [-1.55, 3.79, 48.42], [3.16, 5.3, 48.36], [0.73, 1.85, 48.44], [-2.97, 12.04, 48.54], [-5.04, 8.48, 48.1], [-4.18, 10.15, 48.26], [0.47, 4.54, 46.59], [-6.51, 9.48, 47.36], [-1.41, 1.0, 46.75], [-8.63, 6.12, 46.59], [3.28, 5.32, 45.41], [-6.36, 6.79, 45.2], [-3.89, 10.3, 45.23], [2.04, 3.51, 45.33], [4.36, 6.88, 45.36], [0.69, 1.77, 45.2], [-4.07, 12.78, 43.92], [3.18, 7.59, 43.97], [-6.18, 9.34, 43.69], [0.81, 4.49, 43.64], [-1.42, 3.63, 42.4], [3.18, 5.2, 42.29], [0.83, 1.86, 42.31], [-2.76, 11.89, 42.3], [-5.12, 8.55, 42.3], [-4.06, 10.13, 42.19], [0.7, 4.41, 40.91], [-6.3, 9.26, 40.96], [3.3, 7.67, 40.68], [-8.66, 6.17, 40.62], [3.31, 5.3, 39.38], [-6.3, 6.87, 39.28], [-3.93, 10.23, 39.3], [2.01, 3.53, 39.29], [4.36, 6.88, 39.29], [0.7, 1.76, 39.18], [-4.06, 12.77, 37.9], [3.18, 7.59, 37.95], [-6.17, 9.34, 37.66], [0.81, 4.49, 37.61], [-1.42, 3.63, 36.37], [3.18, 5.2, 36.27], [0.83, 1.86, 36.28], [-2.76, 11.89, 36.27], [-5.11, 8.55, 36.27], [-4.06, 10.13, 36.17], [0.7, 4.41, 34.88], [-6.3, 9.26, 34.93], [3.3, 7.67, 34.65], [-8.66, 6.16, 34.6], [3.33, 5.31, 33.3], [-6.33, 6.8, 33.37], [-3.83, 10.33, 33.37], [1.98, 3.57, 33.29], [4.38, 6.89, 33.21], [0.76, 1.74, 33.17], [-4.03, 12.78, 31.81], [3.21, 7.66, 31.94], [-5.93, 9.2, 32.02], [1.07, 4.2, 31.24], [-1.31, 3.61, 30.41], [3.27, 5.26, 30.29], [0.81, 1.76, 30.29], [-2.61, 11.83, 29.83], [-0.43, 5.26, 30.63], [-3.91, 9.95, 30.2], [-6.33, 9.41, 29.28], [3.74, 7.31, 28.99], [0.17, 9.81, 49.47], [-3.97, 7.79, 49.38], [-6.3, 7.14, 48.42], [-1.59, 8.64, 48.36], [-4.02, 5.19, 48.44], [1.78, 8.7, 48.54], [-0.29, 5.14, 48.1], [0.57, 6.81, 48.26], [-4.28, 7.88, 46.59], [-1.76, 6.14, 47.36], [-6.16, 4.34, 46.75], [-3.88, 2.78, 46.59], [-1.47, 8.67, 45.41], [-1.62, 3.44, 45.2], [0.86, 6.96, 45.23], [-2.71, 6.85, 45.33], [-0.39, 10.23, 45.36], [-4.05, 5.12, 45.2], [0.68, 9.43, 43.92], [-1.57, 10.93, 43.97], [-1.43, 6.0, 43.69], [-3.94, 7.84, 43.64], [-6.16, 6.97, 42.4], [-1.57, 8.55, 42.29], [-3.92, 5.21, 42.31], [1.99, 8.55, 42.3], [-0.37, 5.21, 42.3], [0.68, 6.78, 42.19], [-4.05, 7.76, 40.91], [-1.55, 5.91, 40.96], [-1.45, 11.01, 40.68], [-3.92, 2.82, 40.62], [-1.43, 8.64, 39.38], [-1.55, 3.53, 39.28], [0.81, 6.88, 39.3], [-2.74, 6.88, 39.29], [-0.38, 10.22, 39.29], [-4.05, 5.11, 39.18], [0.68, 9.43, 37.9], [-1.57, 10.93, 37.95], [-1.43, 5.99, 37.66], [-3.93, 7.84, 37.61], [-6.16, 6.97, 36.37], [-1.56, 8.55, 36.27], [-3.92, 5.21, 36.28], [1.99, 8.55, 36.27], [-0.37, 5.2, 36.27], [0.68, 6.78, 36.17], [-4.05, 7.76, 34.88], [-1.55, 5.91, 34.93], [-1.44, 11.01, 34.65], [-3.92, 2.82, 34.6], [-1.44, 8.67, 33.3], [-1.59, 3.42, 33.38], [0.92, 7.0, 33.38], [-2.75, 6.9, 33.3], [-0.37, 10.24, 33.21], [-4.02, 5.11, 33.16], [0.7, 9.45, 31.81], [-1.55, 11.0, 31.91], [-1.14, 5.77, 32.19], [-3.71, 7.63, 31.27], [-6.01, 6.98, 30.3], [-1.45, 8.59, 30.24], [-3.89, 5.14, 30.31], [2.12, 8.45, 29.88], [-5.16, 8.62, 30.52], [0.83, 6.63, 30.4], [-1.59, 6.09, 29.51], [-5.66, 4.03, 28.85]], "relaxed_positions_A": [[-4.78, 10.77, 6.7], [-6.83, 9.76, 7.42], [-1.91, 6.52, 7.41], [-6.94, 7.62, 6.53], [1.19, 4.34, 8.75], [-6.18, 6.82, 8.64], [-3.58, 9.95, 8.85], [-3.76, 7.38, 8.98], [-7.21, 7.45, 10.75], [4.7, 6.68, 10.85], [2.36, 3.38, 10.87], [-4.69, 10.96, 11.0], [-3.51, 7.63, 12.79], [-1.2, 3.34, 12.92], [-5.94, 6.69, 12.92], [1.1, 4.08, 13.04], [-4.84, 10.77, 14.84], [2.36, 3.34, 14.96], [0.0, 0.0, 14.96], [-7.06, 7.63, 15.09], [1.24, 4.28, 16.89], [-5.94, 6.69, 17.01], [-3.59, 10.03, 17.01], [-3.65, 7.42, 17.13], [-7.2, 7.42, 18.93], [0.0, 0.0, 19.06], [2.36, 3.34, 19.06], [-4.7, 10.97, 19.18], [-3.51, 7.63, 20.98], [-1.2, 3.34, 21.1], [-5.94, 6.69, 21.1], [1.1, 4.08, 21.22], [-4.92, 10.79, 22.96], [2.26, 3.44, 23.27], [0.0, 0.01, 23.16], [-7.08, 7.7, 23.24], [1.28, 4.23, 25.33], [-5.98, 6.8, 25.19], [-3.49, 10.09, 25.0], [-3.64, 7.49, 25.34], [-7.29, 7.03, 27.2], [-0.19, 0.09, 27.33], [-6.61, 9.44, 26.93], [-4.59, 11.03, 27.15], [-2.39, 4.08, 6.7], [0.28, 9.76, 7.42], [-9.01, 6.52, 7.41], [0.16, 7.62, 6.53], [-5.91, 4.34, 8.75], [0.92, 6.82, 8.64], [-1.19, 3.27, 8.85], [3.34, 7.38, 8.98], [-0.11, 7.45, 10.75], [-2.4, 6.68, 10.85], [-4.74, 3.38, 10.87], [-2.3, 4.27, 11.0], [-1.12, 0.94, 12.79], [-3.59, 10.03, 12.92], [1.16, 6.69, 12.92], [-1.29, 10.77, 13.04], [-2.45, 4.08, 14.84], [-0.03, 10.03, 14.96], [-2.39, 6.69, 14.96], [0.05, 7.63, 15.09], [-5.86, 4.28, 16.89], [1.16, 6.69, 17.01], [-1.2, 3.34, 17.01], [3.46, 7.42, 17.13], [-0.1, 7.42, 18.93], [-2.39, 6.69, 19.06], [-0.03, 10.03, 19.06], [-2.31, 4.28, 19.18], [-1.12, 0.94, 20.98], [-3.59, 10.03, 21.1], [1.16, 6.69, 21.1], [-1.29, 10.77, 21.22], [-2.41, 4.06, 23.03], [0.05, 9.94, 23.07], [-2.4, 6.66, 23.15], [0.05, 7.56, 23.31], [-5.83, 4.4, 24.84], [1.08, 6.69, 25.32], [-1.16, 3.27, 25.19], [3.39, 7.38, 25.29], [0.09, 7.6, 27.31], [-1.92, 6.56, 26.71], [-4.87, 3.45, 27.0], [-2.38, 4.26, 27.26], [-4.6, 13.17, 49.46], [0.77, 4.47, 49.38], [-1.57, 3.81, 48.41], [3.14, 5.32, 48.35], [0.72, 1.87, 48.43], [-2.98, 12.06, 48.53], [-5.05, 8.5, 48.09], [-4.19, 10.17, 48.25], [0.45, 4.56, 46.58], [-6.52, 9.5, 47.35], [-1.43, 1.02, 46.74], [-8.64, 6.14, 46.58], [3.26, 5.34, 45.41], [-6.38, 6.8, 45.19], [-3.9, 10.32, 45.22], [2.03, 3.52, 45.32], [4.35, 6.9, 45.35], [0.68, 1.79, 45.19], [-4.08, 12.79, 43.91], [3.16, 7.6, 43.96], [-6.19, 9.36, 43.68], [0.8, 4.51, 43.63], [-1.43, 3.65, 42.39], [3.17, 5.22, 42.28], [0.81, 1.88, 42.3], [-2.77, 11.91, 42.29], [-5.13, 8.57, 42.29], [-4.08, 10.14, 42.19], [0.68, 4.43, 40.9], [-6.31, 9.28, 40.95], [3.29, 7.69, 40.67], [-8.68, 6.18, 40.62], [3.3, 5.32, 39.37], [-6.31, 6.89, 39.27], [-3.95, 10.24, 39.29], [1.99, 3.55, 39.28], [4.35, 6.9, 39.28], [0.68, 1.78, 39.17], [-4.08, 12.79, 37.89], [3.17, 7.6, 37.94], [-6.19, 9.36, 37.66], [0.8, 4.51, 37.6], [-1.43, 3.64, 36.36], [3.17, 5.22, 36.26], [0.82, 1.88, 36.27], [-2.77, 11.91, 36.26], [-5.13, 8.57, 36.26], [-4.08, 10.14, 36.16], [0.69, 4.43, 34.88], [-6.31, 9.28, 34.93], [3.29, 7.68, 34.64], [-8.68, 6.18, 34.59], [3.31, 5.32, 33.33], [-6.36, 6.81, 33.33], [-3.85, 10.36, 33.34], [1.96, 3.58, 33.26], [4.36, 6.9, 33.19], [0.74, 1.76, 33.17], [-4.06, 12.79, 31.8], [3.18, 7.67, 31.94], [-5.93, 9.2, 32.05], [1.08, 4.2, 31.2], [-1.32, 3.62, 30.44], [3.26, 5.27, 30.23], [0.8, 1.78, 30.24], [-2.61, 11.83, 29.75], [-0.43, 5.27, 30.63], [-3.92, 9.98, 30.26], [-6.32, 9.4, 29.29], [3.71, 7.34, 28.99], [0.15, 9.82, 49.46], [-3.98, 7.81, 49.38], [-6.32, 7.16, 48.41], [-1.6, 8.66, 48.35], [-4.03, 5.21, 48.43], [1.76, 8.72, 48.53], [-0.31, 5.16, 48.09], [0.56, 6.82, 48.25], [-4.29, 7.9, 46.58], [-1.78, 6.16, 47.35], [-6.17, 4.36, 46.74], [-3.9, 2.79, 46.58], [-1.48, 8.69, 45.41], [-1.63, 3.46, 45.19], [0.85, 6.98, 45.22], [-2.72, 6.87, 45.32], [-0.4, 10.25, 45.35], [-4.07, 5.13, 45.19], [0.67, 9.45, 43.91], [-1.58, 10.95, 43.96], [-1.44, 6.01, 43.68], [-3.95, 7.86, 43.63], [-6.18, 6.99, 42.39], [-1.58, 8.56, 42.28], [-3.93, 5.23, 42.3], [1.97, 8.57, 42.29], [-0.38, 5.22, 42.29], [0.67, 6.8, 42.19], [-4.06, 7.78, 40.9], [-1.56, 5.93, 40.95], [-1.46, 11.03, 40.67], [-3.93, 2.84, 40.62], [-1.45, 8.66, 39.37], [-1.56, 3.55, 39.27], [0.8, 6.9, 39.29], [-2.76, 6.89, 39.28], [-0.4, 10.24, 39.28], [-4.06, 5.13, 39.17], [0.67, 9.45, 37.89], [-1.58, 10.95, 37.94], [-1.44, 6.01, 37.66], [-3.95, 7.86, 37.6], [-6.18, 6.99, 36.36], [-1.58, 8.56, 36.26], [-3.93, 5.23, 36.27], [1.98, 8.57, 36.26], [-0.38, 5.22, 36.26], [0.67, 6.8, 36.16], [-4.06, 7.77, 34.88], [-1.56, 5.93, 34.93], [-1.46, 11.03, 34.64], [-3.93, 2.84, 34.59], [-1.45, 8.68, 33.32], [-1.61, 3.43, 33.35], [0.91, 7.03, 33.35], [-2.77, 6.92, 33.27], [-0.39, 10.25, 33.19], [-4.03, 5.13, 33.16], [0.68, 9.46, 31.81], [-1.56, 11.01, 31.91], [-1.13, 5.77, 32.2], [-3.71, 7.62, 31.25], [-6.03, 6.97, 30.36], [-1.48, 8.6, 30.22], [-3.91, 5.16, 30.29], [2.09, 8.48, 29.8], [-5.18, 8.63, 30.53], [0.83, 6.65, 30.44], [-1.59, 6.09, 29.52], [-5.65, 4.01, 28.85]], "largest_force_eV_per_A": 0.026}, "notes_on_the_results": {"warnings": ["r²SCAN all but closes CuInSe₂'s gap, so its edges are less sure.", "Ba₂CaWO₆'s bare levels, and so the dipole, are those of its partly filled plane, and may be far from a real surface's. So may the line-up, where the crystals hardly bond."]}, "run_times": ["structure search with the learned potential PET-MAD and D3 (228 atoms): 786 s on 16 vCPUs (AMD EPYC).", "r²SCAN+rVV10 potentials and edges of a bulk crystal in our DFT code, 2 runs (8 to 10 atoms): 10 to 16 s each on 16 vCPUs (AMD EPYC, Intel Xeon).", "HSE06 band edges of a bulk crystal in our DFT code, 2 runs (8 to 10 atoms): 11 to 13 s each on 16 vCPUs (AMD EPYC).", "r²SCAN+rVV10 relaxation of a slab in our DFT code, 5 runs (88 to 228 atoms): 146 to 2,672 s each on 16 vCPUs (AMD EPYC, Intel Xeon).", "r²SCAN+rVV10 single point of a slab in our DFT code, 5 runs (88 to 228 atoms): 119 to 922 s each on 16 vCPUs (AMD EPYC, Intel Xeon)."]}